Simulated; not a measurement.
{"formula": "Ba3Pt8Ga", "space_group": "R3m", "property": "plasma frequency and Fermi velocity", "method": {"name": "r²SCAN", "program": "The DFT code and BoltzTraP2 26.3.1", "known_error": "In our tests on 28 metals, its plasma frequencies missed the measured ones by 13% in the median and were mostly too high, most of all in the magnets Fe and FeSn, at 1.7 and 2.6 times the measured."}, "notes": ["BoltzTraP2 interpolated the bands from 98 irreducible k-points. The sums over the Fermi surface are at 300 K, without spin–orbit coupling. The plasma frequency is Drude's, unscreened. All electrons are taken to have one mean free path λ, which isn't calculated. Correlations that make electrons heavier are left out."], "caution": "The crystal's structure or ground state is in some doubt; see the notes after the results.", "structure": {"cell": {"a": 5.625, "c": 27.075}, "sites": [["Ba", "3a", 0, 0, 0], ["Ba", "3a", 0, 0, 0.13], ["Ba", "3a", 0, 0, 0.5158], ["Pt", "3a", 0, 0, 0.3152], ["Pt", "3a", 0, 0, 0.8171], ["Pt", "9b", 0.1665, 0.8335, 0.9015], ["Pt", "9b", 0.1664, 0.8336, 0.399], ["Ga", "3a", 0, 0, 0.6569]], "relaxed_in": "r²SCAN", "starting_structure": "a guess, made by putting other elements into a known structure and scaling its cell"}, "values": {"plasma_frequency_eV": 3.21, "rms_fermi_velocity_1e5_m_per_s": 5.06, "resistivity_times_mean_free_path_1e-16_ohm_m2": 25.2, "lowest_plasma_frequency_eV": 3.09, "highest_plasma_frequency_eV": 3.27, "resistivity_times_mean_free_path_along_best_axis_1e-16_ohm_m2": 23.5, "resistivity_times_mean_free_path_along_worst_axis_1e-16_ohm_m2": 29.1}, "ground_state": {"method": "r²SCAN", "program": "dft", "energy_above_hull_meV_per_atom": 95, "magnetic_order": "none"}, "notes_on_the_results": {"notes": ["The plasma frequency is 3.27 eV in the ab plane and 3.09 along c, with a root mean square of 3.21. On their own k-mesh, these sums have 0.32 states per eV and atom at the Fermi level.", "The resistivity times λ is 23.5 × 10⁻¹⁶ Ω m² in the ab plane and 29.1 along c, with a harmonic mean of 25.2.", "The remaining notes are on the crystal's structure and ground state.", "The crystal's relaxation moved far from the starting structure."]}, "run_times": {"this_property": ["r²SCAN single point with band energies (12 atoms, 196 k-points, bands at 40 k-points): 54 s on 4 vCPUs (Intel Xeon).", "r²SCAN single point with band energies, 2 runs (12 atoms, 196 k-points): 30 s (bands at 98 k-points) and 66 s (bands at 320 k-points) on 16 vCPUs (Intel Xeon).", "BoltzTraP2, band interpolation and Boltzmann transport, 2 runs (12 atoms, 7 bands): 3 s (40 irreducible k-points) and 3 s (98 irreducible k-points) on 4 vCPUs (AMD EPYC).", "Together these used 30 vCPU-minutes."]}}